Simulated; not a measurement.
{"property": "local vibrational modes of a defect", "host": "hafnon, HfSiO₄", "formula": "HfSiO4", "defect": "La on a site of Hf paired with P on a site of Si", "symbol": "La_Hf–P_Si", "charge": "-2", "space_group_of_the_host": "I4_1/amd", "series": ["Local modes of P on a site of Si paired with another defect, in hafnon, HfSiO₄", "Local modes of La_Hf–P_Si in hafnon, HfSiO₄, by charge", "Local modes of La_Hf–P_Si(-2) across hosts"], "method": "Every value is calculated by DFT, and not measured, in the plane-wave PAW program VASP 6.6.1, and is in the meta-GGA r²SCAN unless it's under another method's name. The cell has 96 sites, on the lattice of r²SCAN in our DFT code, with one mean-value k-point, a cutoff of 500 eV and the PAW files Hf_sv_GW, La_GW, O_GW_new, P_GW and Si. Its charge has a uniform background, and its forces no correction for that. Each run began with a rough one in PBEsol, from neutral atoms, whose mismatch in charge can set off a BRMIX warning there. The form and spin that it starts from were the lowest at this charge in HSE06, in a search of many sites, shapes and spins in our DFT code, on an earlier build, in which this charge is stable for some Fermi levels. That leaves out states whose carrier spreads into the host's bands. Such a search misses a lower form in about 4% of cases. r²SCAN relaxed that start, and moved the light atom (P#1) by ±0.02 Å along three axes. The other force constants began as the perfect supercell's in r²SCAN, with guessed springs for new bonds. Those that a local mode needs were then calculated, by further moves along it, until at least 95% of it lay along calculated moves. That analysis is by our own code. To compare methods, the screened hybrid HSE06 and the GGAs PBEsol and RPBE were each set to relax the defect in that cell, and to move one light atom there along its stiffest axis. All keep that one lattice. Each method's own would change its values. There is no dispersion term, spin–orbit coupling, temperature or zero-point expansion of the lattice.", "lab_check": "For modes of heavier atoms, r²SCAN passed a check against 45 measured lines in semiconductors, with none in an oxide. It found no mode for one. Its harmonic values of the rest were 2.0% off on average and 9% at worst, and its changes between defects in one host were 8% off, with the right sign in 269 of the 270 that were over 3%. HSE06 was about 2% off, and PBEsol and RPBE 3 to 4% too low. Over both H and heavier atoms, 45 isotope shifts were 4.6% off. Most of the measured lines were read in abstracts, reviews and tables, and no mode in a gap of the host's bands was among them.", "known_error": "In 95 defects in oxides, nitrides and other crystals with wide gaps, a cell of about twice this size changed local modes by 0.5% on average and 2.6% at most, but for one that relaxed otherwise. A 2×2×2 k-mesh changed those of about 120 defects by 0.2% on average and 3% at most. Harder PAW files at 950 eV changed 115 defects' modes by 0.5% on average and 7% at most. Moving every atom changed three defects' by at most 0.2%. A mode near a band's edge can count as local in one cell and not in another, and one can be missed if it's weakly localised, above all in a gap, or if it lies mostly on a displaced neighbour. Under 1,000 cm⁻¹ HSE06's values, which come from its forces, are now and then rough. ", "definitions": "A local mode here lies outside the perfect crystal's phonon bands (over 1% above their top, or in a gap and 2.5% clear of them), and has at least 30% of its kinetic energy on the light atoms and their neighbours. The defect's other atoms may have modes of their own, which are given apart, and only where they were calculated and lie over 2% above the bands. The point group is that of the atoms within about 3 Å of the defect, to 0.05 Å. Modes that it makes degenerate are given as one, at their mean, since the cell's shape and its k-points can split them, and can lower the point group too. Wavenumbers are harmonic unless they're called anharmonic, and are for each element's commonest isotope. Whether a mode shows in infrared absorption or Raman scattering isn't calculated. A light atom's force constants and own wavenumbers are with every other atom held, along its three principal axes, and aren't lines of a spectrum. Its quartiles are those of the wavenumbers among which its kinetic energy along that axis is shared once all atoms move. Inside the host's bands these are rough, since they rest mostly on the perfect crystal's force constants, and are no sharp lines. A small v is a vacancy.", "structure_in_r²SCAN": {"shape": "One P lies between the sites, with 3 O at 1.56 to 1.57 Å and 1 Si at 2.30 Å. One La lies on an 8-fold site of Hf, with 8 O at 2.28 to 2.47 Å. A 4-fold site of Si is empty, 1.12 Å from the P and 3.59 Å from the La. Those two atoms are 3.69 Å apart.", "point_group": "C1", "atoms_Å": {"P#1": "0.000 0.000 0.000", "O#2": "0.897 1.099 0.652", "O#3": "-0.228 0.104 -1.545", "O#4": "0.883 -1.191 0.512", "Si#5": "-2.084 0.102 0.966", "La#6": "1.014 3.402 1.007"}, "largest_force_left_eV/Å": 0.01}, "electrons_in_r²SCAN": {"net_spin_μB": 0, "least_gap_within_one_spin_at_the_k_point_eV": 4.16, "energies_of_other_net_spins_above_it_unrelaxed_eV": {"2 μB": 4.37}}, "top_of_the_host's_phonon_bands_in_r²SCAN": "1117 cm⁻¹, from the force constants of a perfect cell of 180 sites. Those lack the long-range field of the longest longitudinal optical waves, which may lie higher, or in a gap. Without that field a gap among the optical bands can also close, and a mode in it then isn't listed.", "local_modes": "In r²SCAN none was found about P#1, whose motion is shared among the host's own modes, or only weakly localised.", "light_atoms_in_r²SCAN": [{"atom": "P#1", "neighbours_Å": {"O#2": 1.561, "O#3": 1.565, "O#4": 1.569, "Si#5": 2.3}, "principal_axes": [{"axis": "-0.54 -0.02 -0.84", "force_constant_eV/Å²": 63.1, "own_wavenumber_cm⁻¹": 744, "quartiles_cm⁻¹": [360, 630, 1020]}, {"axis": "0.02 -1.00 0.00", "force_constant_eV/Å²": 43.0, "own_wavenumber_cm⁻¹": 614, "quartiles_cm⁻¹": [280, 420, 940]}, {"axis": "-0.84 -0.02 0.54", "force_constant_eV/Å²": 38.3, "own_wavenumber_cm⁻¹": 580, "quartiles_cm⁻¹": [250, 420, 680]}]}], "own_wavenumber_of_P#1_along_its_stiffest_axis": {"by_method_cm⁻¹": {"r²SCAN": 744, "HSE06": 755, "PBEsol": 724, "RPBE": 725}, "methods'_range_as_%_of_their_mean": 4.3}, "bonds_by_method_Å": {"mean from P#1 to O#2, O#3 and O#4": {"r²SCAN": 1.565, "HSE06": 1.563, "PBEsol": 1.578, "RPBE": 1.579}}, "host_crystal": {"primitive_cell_Å": ["3.2906 3.2906 2.9854", "-3.2906 -3.2906 2.9854", "3.2906 -3.2906 -2.9854"], "supercell_matrices": {"96 sites": [[-2, 0, 0], [0, 0, -2], [-2, -2, -2]]}}, "run_times": ["r²SCAN relaxation, force constants and local modes, in VASP, in the small cell (96 atoms): 3,463 s on 16 vCPUs (AMD EPYC).", "HSE06 relaxation and displacements, in VASP, in the small cell (96 atoms): 3,869 s on 32 vCPUs (Intel Xeon).", "PBEsol relaxation and displacements, in VASP, in the small cell (96 atoms): 820 s on 16 vCPUs (AMD EPYC).", "RPBE relaxation and displacements, in VASP, in the small cell (96 atoms): 1,375 s on 16 vCPUs (AMD EPYC).", "r²SCAN single point at another spin, in VASP, in the small cell (96 atoms): 476 s on 16 vCPUs (AMD EPYC)."]}